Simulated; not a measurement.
{"series": "Diffusion of Si along interfaces of Mo (bcc)", "what_changes": "the liner or cap", "about": "These values are gathered from the members' own records, and the series may have further members that aren't given here. A pair of members is compared in the methods that have both. The methods disagree on it if two put it in opposite orders, each by more than any stated margin, and it's otherwise too close to tell if one is within that margin. Signs are counted likewise. A percentage is null where the mean size is within the margin. Agreement between methods doesn't show that they're right.", "quantities": [{"quantity": "activation energy in the easiest direction, in eV", "methods_and_checks": [{"for": ["coincidence interface of Mo(001) with TiN(001)", "coincidence interface of Mo(110) with N-terminated TiN(111)", "coincidence interface of Mo(110) with N-terminated WC-type TaN(0001)", "coincidence interface of Mo(110) with N-terminated wurtzite AlN(000-1)", "coincidence interface of Mo(110) with Ru(0001)", "coincidence interface of Mo(110) with Si-terminated 3C-SiC(111)", "coincidence interface of Mo(110) with Ta-terminated WC-type TaN(0001)", "coincidence interface of Mo(110) with Ti-terminated TiN(111)", "coincidence interface of Mo(110) with TiN(001)", "coincidence interface of Mo(110) with bcc Ta(110)", "coincidence interface of Mo(110) with β-Si3N4(0001)"], "about": "r²SCAN forms and saddles in the DFT code, from a learned potential's search, with the other methods as single points on those structures, scaled to their own lattices. They're at 0 K, with one defect in a small periodic cell. Each activation energy counts from the lowest state in its own cell, so an interface that binds the mover can have a higher one than the crystal and still carry more. H, B, C, N and O were made to travel only as interstitials. Guests weren't tried inside the liner or cap. This sort missed its lab check, of activation energies along wires' interfaces. Differences between liners or caps were off by 0.39 eV, or 128% of their measured size. Real liners and caps are often amorphous, and ours are crystals."}, {"for": ["coincidence interface of Mo(110) with two sheets of graphene"], "about": "r²SCAN+rVV10 forms and saddles in the DFT code, from a learned potential's search, with the other methods as single points on those structures, scaled to their own lattices. They're at 0 K, with one defect in a small periodic cell. Each activation energy counts from the lowest state in its own cell, so an interface that binds the mover can have a higher one than the crystal and still carry more. H, B, C, N and O were made to travel only as interstitials. Guests weren't tried inside the liner or cap. This sort missed its lab check, of activation energies along wires' interfaces. Differences between liners or caps were off by 0.39 eV, or 128% of their measured size. Real liners and caps are often amorphous, and ours are crystals."}], "members": [{"member": "coincidence interface of Mo(001) with TiN(001)", "r²SCAN": 3.42, "PBEsol": 3.4, "RPBE": 3.11}, {"member": "coincidence interface of Mo(110) with N-terminated TiN(111)", "r²SCAN": 3.73, "PBEsol": 3.69, "RPBE": 3.4}, {"member": "coincidence interface of Mo(110) with N-terminated WC-type TaN(0001)", "note": "For Si as an interstitial, or on a site beside an interstitial Mo atom, at the interface: in this narrow cell it can travel through its periodic image, by a closed row of displaced atoms or by leaving a part of itself behind, which is no lone defect's route. Such forms, and the hops whose proposed paths do so, were set aside. ", "r²SCAN": 3.77, "PBEsol": 3.81, "RPBE": 3.33}, {"member": "coincidence interface of Mo(110) with N-terminated wurtzite AlN(000-1)", "note": "For Si in place of Mo, with one Mo vacancy, at the interface: in this narrow cell it can travel through its periodic image, by a closed row of displaced atoms or by leaving a part of itself behind, which is no lone defect's route. Such forms, and the hops whose proposed paths do so, were set aside. ", "r²SCAN": 2.56, "PBEsol": 2.7, "RPBE": 2.33}, {"member": "coincidence interface of Mo(110) with Ru(0001)", "note": "For Si as an interstitial, or on a site beside an interstitial Mo atom, at the interface: the host can rebuild around it into a structure that is 0.21 eV lower in r²SCAN, at the relaxations' settings. That was set aside, so its forms here are only metastable, and a route through rebuilt ones might have a lower top.", "r²SCAN": 3.62, "PBEsol": 3.53, "RPBE": 3.24}, {"member": "coincidence interface of Mo(110) with Si-terminated 3C-SiC(111)", "note": "For Si as an interstitial, or on a site beside an interstitial Mo atom, at the interface: in this narrow cell it can travel through its periodic image, by a closed row of displaced atoms or by leaving a part of itself behind, which is no lone defect's route. Such forms, and the hops whose proposed paths do so, were set aside. ", "r²SCAN": 2.55, "PBEsol": 2.71, "RPBE": 2.44}, {"member": "coincidence interface of Mo(110) with Ta-terminated WC-type TaN(0001)", "r²SCAN": 4.17, "PBEsol": 4.0, "RPBE": 3.75}, {"member": "coincidence interface of Mo(110) with Ti-terminated TiN(111)", "r²SCAN": 3.98, "PBEsol": 3.87, "RPBE": 3.58}, {"member": "coincidence interface of Mo(110) with TiN(001)", "r²SCAN": 3.13, "PBEsol": 3.04, "RPBE": 2.83}, {"member": "coincidence interface of Mo(110) with bcc Ta(110)", "note": "For Si in place of Mo, with one Mo vacancy, at the interface: the host can rebuild around it into a structure that is 1.64 eV lower in r²SCAN, at the relaxations' settings. That was set aside, so its forms here are only metastable, and a route through rebuilt ones might have a lower top. One added Mo atom has entered the first layer of Ta, so this interface isn't quite sharp, and further mixing wasn't tried.", "r²SCAN": 5.62, "PBEsol": 5.32, "RPBE": 5.06}, {"member": "coincidence interface of Mo(110) with two sheets of graphene", "note": "For Si on a site, at the interface: in RPBE+D4, the program warns that its dispersion energy in the cell without the defect may not compare with other structures'. For Si on a site, at the interface: in RPBE+D4, the program warns that its dispersion energy at its lowest form may not compare with other structures'. For Si in place of Mo, with one Mo vacancy, at the interface: in RPBE+D4, the program warns that its dispersion energy in the cell without the defect may not compare with other structures'. For Si in place of Mo, with one Mo vacancy, at the interface: in RPBE+D4, the program warns that its dispersion energy at its lowest form may not compare with other structures'. For Si in place of Mo, with one Mo vacancy, at the interface: in RPBE+D4, the program warns that its dispersion energy at its highest point along [-111] may not compare with other structures'. For Si as an interstitial, or on a site beside an interstitial Mo atom, at the interface: in RPBE+D4, the program warns that its dispersion energy in the cell without the defect may not compare with other structures'. For Si as an interstitial, or on a site beside an interstitial Mo atom, at the interface: in RPBE+D4, the program warns that its dispersion energy at its lowest form may not compare with other structures'.", "r²SCAN+rVV10": 3.39, "rev-vdW-DF2": 3.07, "RPBE+D4": 3.49}, {"member": "coincidence interface of Mo(110) with β-Si3N4(0001)", "r²SCAN": 3.74, "PBEsol": 3.68, "RPBE": 3.44}], "agreement": {"margin": 0.05, "all methods": {"on_each_member's_sign": {"agree": 12, "disagree": 0}, "on_each_pair's_order": {"agree": 51, "disagree": 2, "too_close_to_tell": 2}}, "PBEsol against r²SCAN": {"on_each_member's_sign": {"agree": 11, "disagree": 0}, "on_each_pair's_order": {"agree": 51, "disagree": 0, "too_close_to_tell": 4}, "mean_difference": -0.0491, "mean_absolute_difference_as_percent_of_the_mean_size": 3.0, "mean_absolute_difference_in_changes_between_members_as_percent_of_their_mean_size": 16.6}, "RPBE against r²SCAN": {"on_each_member's_sign": {"agree": 11, "disagree": 0}, "on_each_pair's_order": {"agree": 51, "disagree": 0, "too_close_to_tell": 4}, "mean_difference": -0.344, "mean_absolute_difference_as_percent_of_the_mean_size": 9.4, "mean_absolute_difference_in_changes_between_members_as_percent_of_their_mean_size": 14.8}}}, {"quantity": "segregation energy of the lowest state, in eV (negative where it's bound)", "methods_and_checks": [{"for": ["coincidence interface of Mo(001) with TiN(001)", "coincidence interface of Mo(110) with N-terminated TiN(111)", "coincidence interface of Mo(110) with N-terminated WC-type TaN(0001)", "coincidence interface of Mo(110) with N-terminated wurtzite AlN(000-1)", "coincidence interface of Mo(110) with Ru(0001)", "coincidence interface of Mo(110) with Si-terminated 3C-SiC(111)", "coincidence interface of Mo(110) with Ta-terminated WC-type TaN(0001)", "coincidence interface of Mo(110) with Ti-terminated TiN(111)", "coincidence interface of Mo(110) with TiN(001)", "coincidence interface of Mo(110) with bcc Ta(110)", "coincidence interface of Mo(110) with β-Si3N4(0001)"], "about": "r²SCAN forms and saddles in the DFT code, from a learned potential's search, with the other methods as single points on those structures, scaled to their own lattices. They're at 0 K, with one defect in a small periodic cell. Each activation energy counts from the lowest state in its own cell, so an interface that binds the mover can have a higher one than the crystal and still carry more. H, B, C, N and O were made to travel only as interstitials. Guests weren't tried inside the liner or cap. This sort missed its lab check, of activation energies along wires' interfaces. Differences between liners or caps were off by 0.39 eV, or 128% of their measured size. Real liners and caps are often amorphous, and ours are crystals."}, {"for": ["coincidence interface of Mo(110) with two sheets of graphene"], "about": "r²SCAN+rVV10 forms and saddles in the DFT code, from a learned potential's search, with the other methods as single points on those structures, scaled to their own lattices. They're at 0 K, with one defect in a small periodic cell. Each activation energy counts from the lowest state in its own cell, so an interface that binds the mover can have a higher one than the crystal and still carry more. H, B, C, N and O were made to travel only as interstitials. Guests weren't tried inside the liner or cap. This sort missed its lab check, of activation energies along wires' interfaces. Differences between liners or caps were off by 0.39 eV, or 128% of their measured size. Real liners and caps are often amorphous, and ours are crystals."}], "members": [{"member": "coincidence interface of Mo(001) with TiN(001)", "r²SCAN": -1.86, "PBEsol": -1.76, "RPBE": -1.73}, {"member": "coincidence interface of Mo(110) with N-terminated TiN(111)", "r²SCAN": -0.25, "PBEsol": -0.22, "RPBE": -0.25}, {"member": "coincidence interface of Mo(110) with N-terminated WC-type TaN(0001)", "note": "For Si as an interstitial, or on a site beside an interstitial Mo atom, at the interface: in this narrow cell it can travel through its periodic image, by a closed row of displaced atoms or by leaving a part of itself behind, which is no lone defect's route. Such forms, and the hops whose proposed paths do so, were set aside. ", "r²SCAN": -0.3, "PBEsol": -0.28, "RPBE": -0.29}, {"member": "coincidence interface of Mo(110) with N-terminated wurtzite AlN(000-1)", "note": "For Si in place of Mo, with one Mo vacancy, at the interface: in this narrow cell it can travel through its periodic image, by a closed row of displaced atoms or by leaving a part of itself behind, which is no lone defect's route. Such forms, and the hops whose proposed paths do so, were set aside. ", "r²SCAN": -0.48, "PBEsol": -0.38, "RPBE": -0.52}, {"member": "coincidence interface of Mo(110) with Ru(0001)", "note": "For Si as an interstitial, or on a site beside an interstitial Mo atom, at the interface: the host can rebuild around it into a structure that is 0.21 eV lower in r²SCAN, at the relaxations' settings. That was set aside, so its forms here are only metastable, and a route through rebuilt ones might have a lower top.", "r²SCAN": -0.58, "PBEsol": -0.55, "RPBE": -0.58}, {"member": "coincidence interface of Mo(110) with Si-terminated 3C-SiC(111)", "note": "For Si as an interstitial, or on a site beside an interstitial Mo atom, at the interface: in this narrow cell it can travel through its periodic image, by a closed row of displaced atoms or by leaving a part of itself behind, which is no lone defect's route. Such forms, and the hops whose proposed paths do so, were set aside. ", "r²SCAN": -0.46, "PBEsol": -0.43, "RPBE": -0.45}, {"member": "coincidence interface of Mo(110) with Ta-terminated WC-type TaN(0001)", "PBEsol": -0.35, "RPBE": -0.36}, {"member": "coincidence interface of Mo(110) with Ti-terminated TiN(111)", "r²SCAN": -0.45, "PBEsol": -0.4, "RPBE": -0.42}, {"member": "coincidence interface of Mo(110) with TiN(001)", "r²SCAN": -1.51, "PBEsol": -1.49, "RPBE": -1.43}, {"member": "coincidence interface of Mo(110) with bcc Ta(110)", "note": "For Si in place of Mo, with one Mo vacancy, at the interface: the host can rebuild around it into a structure that is 1.64 eV lower in r²SCAN, at the relaxations' settings. That was set aside, so its forms here are only metastable, and a route through rebuilt ones might have a lower top. One added Mo atom has entered the first layer of Ta, so this interface isn't quite sharp, and further mixing wasn't tried.", "r²SCAN": -0.98, "PBEsol": -0.78, "RPBE": -0.9}, {"member": "coincidence interface of Mo(110) with two sheets of graphene", "note": "For Si on a site, at the interface: in RPBE+D4, the program warns that its dispersion energy in the cell without the defect may not compare with other structures'. For Si on a site, at the interface: in RPBE+D4, the program warns that its dispersion energy at its lowest form may not compare with other structures'. For Si in place of Mo, with one Mo vacancy, at the interface: in RPBE+D4, the program warns that its dispersion energy in the cell without the defect may not compare with other structures'. For Si in place of Mo, with one Mo vacancy, at the interface: in RPBE+D4, the program warns that its dispersion energy at its lowest form may not compare with other structures'. For Si in place of Mo, with one Mo vacancy, at the interface: in RPBE+D4, the program warns that its dispersion energy at its highest point along [-111] may not compare with other structures'. For Si as an interstitial, or on a site beside an interstitial Mo atom, at the interface: in RPBE+D4, the program warns that its dispersion energy in the cell without the defect may not compare with other structures'. For Si as an interstitial, or on a site beside an interstitial Mo atom, at the interface: in RPBE+D4, the program warns that its dispersion energy at its lowest form may not compare with other structures'. For Si in place of Mo, with one Mo vacancy, in the perfect crystal: in RPBE+D4, the program warns that its dispersion energy at its highest point in any direction may not compare with other structures'.", "r²SCAN+rVV10": -1.11, "rev-vdW-DF2": -1.05, "RPBE+D4": -0.91}, {"member": "coincidence interface of Mo(110) with β-Si3N4(0001)", "r²SCAN": -0.67, "PBEsol": -0.54, "RPBE": -0.7}]}, {"quantity": "activation energy in the easiest direction less the perfect crystal's, in eV", "methods_and_checks": [{"for": ["coincidence interface of Mo(001) with TiN(001)", "coincidence interface of Mo(110) with N-terminated TiN(111)", "coincidence interface of Mo(110) with N-terminated WC-type TaN(0001)", "coincidence interface of Mo(110) with N-terminated wurtzite AlN(000-1)", "coincidence interface of Mo(110) with Ru(0001)", "coincidence interface of Mo(110) with Si-terminated 3C-SiC(111)", "coincidence interface of Mo(110) with Ta-terminated WC-type TaN(0001)", "coincidence interface of Mo(110) with Ti-terminated TiN(111)", "coincidence interface of Mo(110) with TiN(001)", "coincidence interface of Mo(110) with bcc Ta(110)", "coincidence interface of Mo(110) with β-Si3N4(0001)"], "about": "r²SCAN forms and saddles in the DFT code, from a learned potential's search, with the other methods as single points on those structures, scaled to their own lattices. They're at 0 K, with one defect in a small periodic cell. Each activation energy counts from the lowest state in its own cell, so an interface that binds the mover can have a higher one than the crystal and still carry more. H, B, C, N and O were made to travel only as interstitials. Guests weren't tried inside the liner or cap. This sort missed its lab check, of activation energies along wires' interfaces. Differences between liners or caps were off by 0.39 eV, or 128% of their measured size. Real liners and caps are often amorphous, and ours are crystals."}, {"for": ["coincidence interface of Mo(110) with two sheets of graphene"], "about": "r²SCAN+rVV10 forms and saddles in the DFT code, from a learned potential's search, with the other methods as single points on those structures, scaled to their own lattices. They're at 0 K, with one defect in a small periodic cell. Each activation energy counts from the lowest state in its own cell, so an interface that binds the mover can have a higher one than the crystal and still carry more. H, B, C, N and O were made to travel only as interstitials. Guests weren't tried inside the liner or cap. This sort missed its lab check, of activation energies along wires' interfaces. Differences between liners or caps were off by 0.39 eV, or 128% of their measured size. Real liners and caps are often amorphous, and ours are crystals."}], "members": [{"member": "coincidence interface of Mo(001) with TiN(001)", "r²SCAN": -0.82, "PBEsol": -0.67, "RPBE": -0.68}, {"member": "coincidence interface of Mo(110) with N-terminated TiN(111)", "r²SCAN": -0.51}, {"member": "coincidence interface of Mo(110) with N-terminated WC-type TaN(0001)", "note": "For Si as an interstitial, or on a site beside an interstitial Mo atom, at the interface: in this narrow cell it can travel through its periodic image, by a closed row of displaced atoms or by leaving a part of itself behind, which is no lone defect's route. Such forms, and the hops whose proposed paths do so, were set aside. ", "r²SCAN": -0.47, "PBEsol": -0.26, "RPBE": -0.46}, {"member": "coincidence interface of Mo(110) with N-terminated wurtzite AlN(000-1)", "note": "For Si in place of Mo, with one Mo vacancy, at the interface: in this narrow cell it can travel through its periodic image, by a closed row of displaced atoms or by leaving a part of itself behind, which is no lone defect's route. Such forms, and the hops whose proposed paths do so, were set aside. ", "r²SCAN": -1.68, "PBEsol": -1.38, "RPBE": -1.46}, {"member": "coincidence interface of Mo(110) with Ru(0001)", "note": "For Si as an interstitial, or on a site beside an interstitial Mo atom, at the interface: the host can rebuild around it into a structure that is 0.21 eV lower in r²SCAN, at the relaxations' settings. That was set aside, so its forms here are only metastable, and a route through rebuilt ones might have a lower top.", "r²SCAN": -0.62, "PBEsol": -0.55, "RPBE": -0.55}, {"member": "coincidence interface of Mo(110) with Si-terminated 3C-SiC(111)", "note": "For Si as an interstitial, or on a site beside an interstitial Mo atom, at the interface: in this narrow cell it can travel through its periodic image, by a closed row of displaced atoms or by leaving a part of itself behind, which is no lone defect's route. Such forms, and the hops whose proposed paths do so, were set aside. ", "r²SCAN": -1.69, "PBEsol": -1.37, "RPBE": -1.35}, {"member": "coincidence interface of Mo(110) with Ta-terminated WC-type TaN(0001)", "r²SCAN": -0.07, "PBEsol": -0.08, "RPBE": -0.04}, {"member": "coincidence interface of Mo(110) with Ti-terminated TiN(111)", "r²SCAN": -0.26, "PBEsol": -0.21, "RPBE": -0.21}, {"member": "coincidence interface of Mo(110) with TiN(001)", "r²SCAN": -1.1, "PBEsol": -1.04, "RPBE": -0.97}, {"member": "coincidence interface of Mo(110) with bcc Ta(110)", "note": "For Si in place of Mo, with one Mo vacancy, at the interface: the host can rebuild around it into a structure that is 1.64 eV lower in r²SCAN, at the relaxations' settings. That was set aside, so its forms here are only metastable, and a route through rebuilt ones might have a lower top. One added Mo atom has entered the first layer of Ta, so this interface isn't quite sharp, and further mixing wasn't tried.", "r²SCAN": 1.39, "PBEsol": 1.25, "RPBE": 1.28}, {"member": "coincidence interface of Mo(110) with two sheets of graphene", "note": "For Si on a site, at the interface: in RPBE+D4, the program warns that its dispersion energy in the cell without the defect may not compare with other structures'. For Si on a site, at the interface: in RPBE+D4, the program warns that its dispersion energy at its lowest form may not compare with other structures'. For Si in place of Mo, with one Mo vacancy, at the interface: in RPBE+D4, the program warns that its dispersion energy in the cell without the defect may not compare with other structures'. For Si in place of Mo, with one Mo vacancy, at the interface: in RPBE+D4, the program warns that its dispersion energy at its lowest form may not compare with other structures'. For Si in place of Mo, with one Mo vacancy, at the interface: in RPBE+D4, the program warns that its dispersion energy at its highest point along [-111] may not compare with other structures'. For Si as an interstitial, or on a site beside an interstitial Mo atom, at the interface: in RPBE+D4, the program warns that its dispersion energy in the cell without the defect may not compare with other structures'. For Si as an interstitial, or on a site beside an interstitial Mo atom, at the interface: in RPBE+D4, the program warns that its dispersion energy at its lowest form may not compare with other structures'. For Si in place of Mo, with one Mo vacancy, in the perfect crystal: in RPBE+D4, the program warns that its dispersion energy at its highest point in any direction may not compare with other structures'.", "r²SCAN+rVV10": -1.0, "rev-vdW-DF2": -0.84, "RPBE+D4": -0.92}, {"member": "coincidence interface of Mo(110) with β-Si3N4(0001)", "r²SCAN": -0.5, "RPBE": -0.36}]}, {"quantity": "activation energy of that mover's dilute flux in the easiest direction less the perfect crystal's, in eV (with the segregation energy counted)", "methods_and_checks": [{"for": ["coincidence interface of Mo(001) with TiN(001)", "coincidence interface of Mo(110) with N-terminated TiN(111)", "coincidence interface of Mo(110) with N-terminated WC-type TaN(0001)", "coincidence interface of Mo(110) with N-terminated wurtzite AlN(000-1)", "coincidence interface of Mo(110) with Ru(0001)", "coincidence interface of Mo(110) with Si-terminated 3C-SiC(111)", "coincidence interface of Mo(110) with Ta-terminated WC-type TaN(0001)", "coincidence interface of Mo(110) with Ti-terminated TiN(111)", "coincidence interface of Mo(110) with TiN(001)", "coincidence interface of Mo(110) with bcc Ta(110)", "coincidence interface of Mo(110) with β-Si3N4(0001)"], "about": "r²SCAN forms and saddles in the DFT code, from a learned potential's search, with the other methods as single points on those structures, scaled to their own lattices. They're at 0 K, with one defect in a small periodic cell. Each activation energy counts from the lowest state in its own cell, so an interface that binds the mover can have a higher one than the crystal and still carry more. H, B, C, N and O were made to travel only as interstitials. Guests weren't tried inside the liner or cap. This sort missed its lab check, of activation energies along wires' interfaces. Differences between liners or caps were off by 0.39 eV, or 128% of their measured size. Real liners and caps are often amorphous, and ours are crystals."}, {"for": ["coincidence interface of Mo(110) with two sheets of graphene"], "about": "r²SCAN+rVV10 forms and saddles in the DFT code, from a learned potential's search, with the other methods as single points on those structures, scaled to their own lattices. They're at 0 K, with one defect in a small periodic cell. Each activation energy counts from the lowest state in its own cell, so an interface that binds the mover can have a higher one than the crystal and still carry more. H, B, C, N and O were made to travel only as interstitials. Guests weren't tried inside the liner or cap. This sort missed its lab check, of activation energies along wires' interfaces. Differences between liners or caps were off by 0.39 eV, or 128% of their measured size. Real liners and caps are often amorphous, and ours are crystals."}], "members": [{"member": "coincidence interface of Mo(001) with TiN(001)", "r²SCAN": -2.67, "PBEsol": -2.43, "RPBE": -2.41}, {"member": "coincidence interface of Mo(110) with N-terminated TiN(111)", "r²SCAN": -0.76, "RPBE": -0.64}, {"member": "coincidence interface of Mo(110) with N-terminated WC-type TaN(0001)", "note": "For Si as an interstitial, or on a site beside an interstitial Mo atom, at the interface: in this narrow cell it can travel through its periodic image, by a closed row of displaced atoms or by leaving a part of itself behind, which is no lone defect's route. Such forms, and the hops whose proposed paths do so, were set aside. ", "r²SCAN": -0.77, "PBEsol": -0.54, "RPBE": -0.75}, {"member": "coincidence interface of Mo(110) with N-terminated wurtzite AlN(000-1)", "note": "For Si in place of Mo, with one Mo vacancy, at the interface: in this narrow cell it can travel through its periodic image, by a closed row of displaced atoms or by leaving a part of itself behind, which is no lone defect's route. Such forms, and the hops whose proposed paths do so, were set aside. ", "r²SCAN": -2.16, "PBEsol": -1.75, "RPBE": -1.98}, {"member": "coincidence interface of Mo(110) with Ru(0001)", "note": "For Si as an interstitial, or on a site beside an interstitial Mo atom, at the interface: the host can rebuild around it into a structure that is 0.21 eV lower in r²SCAN, at the relaxations' settings. That was set aside, so its forms here are only metastable, and a route through rebuilt ones might have a lower top.", "r²SCAN": -1.2, "PBEsol": -1.1, "RPBE": -1.14}, {"member": "coincidence interface of Mo(110) with Si-terminated 3C-SiC(111)", "note": "For Si as an interstitial, or on a site beside an interstitial Mo atom, at the interface: in this narrow cell it can travel through its periodic image, by a closed row of displaced atoms or by leaving a part of itself behind, which is no lone defect's route. Such forms, and the hops whose proposed paths do so, were set aside. ", "r²SCAN": -2.15, "PBEsol": -1.8, "RPBE": -1.8}, {"member": "coincidence interface of Mo(110) with Ta-terminated WC-type TaN(0001)", "r²SCAN": -0.46, "PBEsol": -0.43, "RPBE": -0.4}, {"member": "coincidence interface of Mo(110) with Ti-terminated TiN(111)", "r²SCAN": -0.71, "RPBE": -0.63}, {"member": "coincidence interface of Mo(110) with TiN(001)", "r²SCAN": -2.62, "PBEsol": -2.53, "RPBE": -2.4}, {"member": "coincidence interface of Mo(110) with bcc Ta(110)", "note": "For Si in place of Mo, with one Mo vacancy, at the interface: the host can rebuild around it into a structure that is 1.64 eV lower in r²SCAN, at the relaxations' settings. That was set aside, so its forms here are only metastable, and a route through rebuilt ones might have a lower top. One added Mo atom has entered the first layer of Ta, so this interface isn't quite sharp, and further mixing wasn't tried.", "r²SCAN": 0.41, "PBEsol": 0.46, "RPBE": 0.38}, {"member": "coincidence interface of Mo(110) with two sheets of graphene", "note": "For Si on a site, at the interface: in RPBE+D4, the program warns that its dispersion energy in the cell without the defect may not compare with other structures'. For Si on a site, at the interface: in RPBE+D4, the program warns that its dispersion energy at its lowest form may not compare with other structures'. For Si in place of Mo, with one Mo vacancy, at the interface: in RPBE+D4, the program warns that its dispersion energy in the cell without the defect may not compare with other structures'. For Si in place of Mo, with one Mo vacancy, at the interface: in RPBE+D4, the program warns that its dispersion energy at its lowest form may not compare with other structures'. For Si in place of Mo, with one Mo vacancy, at the interface: in RPBE+D4, the program warns that its dispersion energy at its highest point along [-111] may not compare with other structures'. For Si as an interstitial, or on a site beside an interstitial Mo atom, at the interface: in RPBE+D4, the program warns that its dispersion energy in the cell without the defect may not compare with other structures'. For Si as an interstitial, or on a site beside an interstitial Mo atom, at the interface: in RPBE+D4, the program warns that its dispersion energy at its lowest form may not compare with other structures'. For Si in place of Mo, with one Mo vacancy, in the perfect crystal: in RPBE+D4, the program warns that its dispersion energy at its highest point in any direction may not compare with other structures'.", "r²SCAN+rVV10": -2.11, "rev-vdW-DF2": -1.88, "RPBE+D4": -1.83}, {"member": "coincidence interface of Mo(110) with β-Si3N4(0001)", "r²SCAN": -1.17, "PBEsol": -0.93, "RPBE": -1.06}]}]}